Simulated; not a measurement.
{"title": "Ordered monolayers of R–PO(OH)₂ (R = 1H,1H,2H,2H-perfluorohexyl) on bare α-Al₂O₃(0001)", "method": "Plane-wave PAW DFT in VASP 6.6.1, at 0 K with no vibrations. rev-vdW-DF2 relaxed the structures, and r²SCAN+rVV10, optB88-vdW and BEEF-vdW are single points on those. The three vdW-DFs use VASP's recommended PAW datasets at 500 eV, and r²SCAN+rVV10 harder ones at 600 eV. The single points have real-space projectors, a dipole correction and on a metal a finer mesh of k-points than the relaxations. Smearing is Gaussian, of 0.15 eV on a metal and otherwise 0.03, and energies are extrapolated to none. At each density, rigid molecules with extended chains were packed from random starts, the learned potential PET-MAD-S with D3 relaxed and varied the best of those, and DFT relaxed the lowest few. The free molecule is the lowest of up to four conformers, with its chain extended. A second search on the potential began from the lowest arrangements of the heads and their protons that it had found with ethyl tails.", "known_errors": "This kind of calculation missed our marks against measured monolayers, each of which was compared at its measured density, or else at the one with the lowest energy per molecule. For 33 layers the change of work function was off by 0.5 to 0.6 eV (69 to 87%, by the functional), mostly too negative, which is about as poor as guessing one value. Only 8 of those were measured from a clean face, and there rev-vdW-DF2 was off by 0.4 eV (56%). The tilts of 22 were off by 23° (109%), mostly too large. The thicknesses of 13 were off by 18%, and the densities of 18 by 19%, both mostly too small. The energies are unchecked. A second, harder search of 55 random layers found a packing over 0.1 eV lower for 3 of them, by up to 0.3 eV (16%). It moved their changes of work function, which depend strongly on the packing, by about 0.14 eV (12%) on average, and by up to 1.6 eV. Finer k-points moved 16 layers' energies by at most 0.02 eV (0.3% on average). The layer is a perfect crystal with at most three molecules in its cell, on a flat face. So small a cell can space the heads unevenly, which overstates a layer's crowding. A real layer has disordered chains, domains and pinholes, and may rebuild the face, as thiolates do on Cu, Ag and Au by binding adatoms. The search started from the stated form of the head, with acidic protons free to move, so another form may be lower. No barrier to forming the layer, or to its falling apart, was calculated. The energies leave out the entropy that a gas loses on binding, and any solvent, so they don't by themselves say which density forms. ", "face": {"name": "bare α-Al₂O₃(0001)", "made": "The slab was cut from the bulk crystal, with 4 Al–O₃–Al layers, of which the lowest is held. Its back is bare and relaxed. It keeps the lattice constants of r²SCAN+rVV10, and was relaxed again in each layer's own cell."}, "molecule": {"formula": "C₆H₆F₉O₃P", "smiles": "OP(=O)(O)CCC(F)(F)C(F)(F)C(F)(F)C(F)(F)F", "R": "1H,1H,2H,2H-perfluorohexyl"}, "equation": "R–PO(OH)₂ → RPO₃H* + H*", "notation": "* marks what is on the face, and a negative energy is downhill from the clean face and the gas. The H* is on one of the face's anions. A tilt is from the face's normal, and the thickness runs from the clean face's highest atom to each molecule's highest, both other than H, and is averaged over the cell's molecules. The change of work function is that of the vacuum level over the face, against that under the slab. It leaves out band bending.", "layers": [{"molecules_per_nm²": 3.41, "area_per_molecule_Å²": 29.3, "molecules_in_the_cell": 2, "k_points": "2×4", "energy_of_the_equation_per_molecule_eV": {"rev-vdW-DF2": -3.99, "r²SCAN+rVV10": -4.33, "optB88-vdW": -4.44, "BEEF-vdW": -3.78}, "energy_per_area_in_rev-vdW-DF2_eV_per_nm²": -13.6, "change_of_work_function_eV": {"rev-vdW-DF2": 2.04, "r²SCAN+rVV10": 2.16, "optB88-vdW": 2.06, "BEEF-vdW": 2.16}, "tilt_of_each_tail_degrees": [43, 39], "thickness_Å": 10.5, "gauche_bonds_within_the_cell's_tails": 0, "each_molecule's_bonds_to_the_face_Å": ["O–Al 1.75", "O–Al 1.79, O–Al 1.82, O–Al 1.82"], "packings_relaxed_with_the_potential": 480, "DFT's_other_packings_above_it_eV_per_molecule": [0.05, 0.06, 0.08, 0.26], "notes_on_the_results": {"doubts": ["Protons moved as it relaxed. In each cell the molecules have given 3 to the face, where by the equation they give 2. The values are of the relaxed structure.", "One of the face's Al has moved by 1.9 Å under the layer, and the values include that change of the face."]}}, {"molecules_per_nm²": 2.56, "area_per_molecule_Å²": 39.1, "molecules_in_the_cell": 1, "k_points": "2×4", "energy_of_the_equation_per_molecule_eV": {"rev-vdW-DF2": -4.66, "r²SCAN+rVV10": -5.09, "optB88-vdW": -5.08, "BEEF-vdW": -4.34}, "energy_per_area_in_rev-vdW-DF2_eV_per_nm²": -11.9, "change_of_work_function_eV": {"rev-vdW-DF2": 0.47, "r²SCAN+rVV10": 0.56, "optB88-vdW": 0.48, "BEEF-vdW": 0.57}, "tilt_of_each_tail_degrees": [62], "thickness_Å": 8.9, "gauche_bonds_within_the_cell's_tails": 0, "each_molecule's_bonds_to_the_face_Å": ["O–Al 1.79, O–Al 1.81, O–Al 1.85"], "packings_relaxed_with_the_potential": 240, "DFT's_other_packings_above_it_eV_per_molecule": [0.0], "notes_on_the_results": {"doubts": ["Protons moved as it relaxed. In each cell the molecules have given 2 to the face, where by the equation they give 1. The values are of the relaxed structure.", "One of the face's Al has moved by 2.0 Å under the layer, and the values include that change of the face."]}}, {"molecules_per_nm²": 2.04, "area_per_molecule_Å²": 48.9, "molecules_in_the_cell": 2, "k_points": "2×2", "energy_of_the_equation_per_molecule_eV": {"rev-vdW-DF2": -4.54, "r²SCAN+rVV10": -4.77, "optB88-vdW": -4.96, "BEEF-vdW": -4.35}, "energy_per_area_in_rev-vdW-DF2_eV_per_nm²": -9.3, "change_of_work_function_eV": {"rev-vdW-DF2": 0.3, "r²SCAN+rVV10": 0.37, "optB88-vdW": 0.3, "BEEF-vdW": 0.37}, "tilt_of_each_tail_degrees": [72, 66], "thickness_Å": 7.7, "gauche_bonds_within_the_cell's_tails": 0, "each_molecule's_bonds_to_the_face_Å": ["O–Al 1.79, O–Al 1.83, O–Al 1.95", "O–Al 1.80, O–Al 1.80, O–Al 1.86"], "packings_relaxed_with_the_potential": 472, "DFT's_other_packings_above_it_eV_per_molecule": [0.01, 0.49], "notes_on_the_results": {"doubts": ["Protons moved as it relaxed. In each cell the molecules have given 4 to the face, where by the equation they give 2. The values are of the relaxed structure.", "One of the face's Al has moved by 0.9 Å under the layer, and the values include that change of the face."]}}], "between_the_densities": {"molecules_per_nm²_with_the_lowest_energy_per_molecule": {"rev-vdW-DF2": 2.56, "r²SCAN+rVV10": 2.56, "optB88-vdW": 2.56, "BEEF-vdW": 2.04}, "one_density_is_within_0.05_eV_of_the_lowest_in_every_method": true, "energy_of_each_added_molecule_eV": {"from 2.04 to 2.56 per nm²": {"rev-vdW-DF2": -5.2, "r²SCAN+rVV10": -6.4, "optB88-vdW": -5.5, "BEEF-vdW": -4.3}, "from 2.56 to 3.41 per nm²": {"rev-vdW-DF2": -2.0, "r²SCAN+rVV10": -2.1, "optB88-vdW": -2.6, "BEEF-vdW": -2.1}}, "note": "An added molecule's energy is a small difference between two layers, which magnifies their errors several times."}, "structure_of_one_layer": {"molecules_per_nm²": 3.41, "cell_Å": [[1.797, 12.447, 0.0], [-4.491, 1.556, 0.0], [0.0, 0.0, 36.0]], "atoms_Å": ["Al -4.49 1.56 1.00 held", "O 1.12 8.37 1.14 held", "O -0.62 3.01 1.14 held", "O -3.19 2.62 1.14 held", "Al -3.59 4.15 2.00 held", "Al -1.80 2.07 2.30", "O -3.87 5.61 3.31", "O -0.22 1.63 3.30", "O -2.19 3.67 3.31", "Al -4.50 1.57 4.18", "Al -3.58 4.16 4.64", "O -0.61 3.21 5.51", "O -3.38 2.52 5.51", "O -3.17 9.80 5.45", "Al -1.81 2.09 6.44", "Al 0.07 -0.04 6.78", "O -2.02 3.57 7.65", "O -0.21 8.93 7.60", "O -2.23 10.92 7.59", "Al -3.56 4.12 8.28", "Al -0.90 4.67 1.00 held", "O -1.57 0.59 1.14 held", "O -1.52 7.68 1.14 held", "O 0.40 5.74 1.14 held", "Al 0.00 7.26 2.00 held", "Al -2.69 6.74 2.30", "O -0.28 8.71 3.29", "O -1.11 6.28 3.30", "O -3.09 8.32 3.29", "Al -0.90 4.67 4.20", "Al -0.00 7.25 4.62", "O -1.51 7.87 5.50", "O 0.19 5.63 5.54", "O 0.43 12.92 5.53", "Al -2.72 6.78 6.44", "Al -0.85 4.62 6.81", "O -2.90 8.23 7.64", "O -2.91 1.09 7.66", "O -0.42 1.51 7.73", "Al 0.18 7.40 8.35", "Al -1.80 9.34 1.00 held", "O -2.47 5.26 1.14 held", "O -2.42 12.34 1.14 held", "O -0.50 10.40 1.14 held", "Al -0.90 11.93 2.00 held", "Al 0.90 9.85 2.30", "O -1.18 13.38 3.31", "O -2.01 10.96 3.30", "O 0.50 11.45 3.29", "Al -1.80 9.33 4.18", "Al -0.89 11.94 4.64", "O -2.44 12.56 5.51", "O -0.67 10.30 5.49", "O -2.26 5.18 5.53", "Al 0.89 9.79 6.37", "Al -1.75 9.34 6.80", "O 0.61 11.48 7.87", "O -3.79 5.76 7.69", "O -1.18 6.24 7.83", "Al 0.13 13.16 8.90", "O -4.37 9.00 10.10", "P -3.87 10.07 11.13", "O -4.89 11.14 11.41", "O -2.53 10.71 10.61", "C -3.38 9.11 12.58", "C -4.52 8.37 13.30", "C -3.91 7.39 14.28", "F -3.21 6.40 13.59", "F -2.99 8.03 15.09", "C -4.94 6.67 15.20", "F -5.68 7.65 15.82", "F -5.76 5.93 14.38", "C -4.38 5.73 16.31", "F -3.66 4.74 15.71", "F -3.58 6.46 17.14", "C -5.43 5.02 17.23", "F -4.76 4.21 18.08", "F -6.14 5.92 17.95", "F -6.28 4.26 16.50", "H -1.65 10.22 10.86", "H -2.62 8.40 12.21", "H -2.87 9.80 13.27", "H -5.16 9.07 13.85", "H -5.15 7.80 12.60", "O -0.41 0.06 10.05", "P 0.80 0.80 10.63", "O 0.90 2.25 10.04", "O 2.09 0.00 10.33", "C 0.56 0.93 12.40", "C 0.08 -0.41 12.98", "C -0.45 -0.23 14.39", "F 0.48 0.38 15.20", "F -1.56 0.61 14.36", "C -0.88 -1.56 15.07", "F -1.98 -2.05 14.43", "F 0.14 -2.47 14.90", "C -1.17 -1.47 16.61", "F 0.02 -1.41 17.28", "F -1.87 -0.33 16.88", "C -1.97 -2.68 17.18", "F -1.90 -2.66 18.53", "F -3.27 -2.62 16.83", "F -1.47 -3.85 16.73", "H -0.77 -1.54 8.55", "H 1.49 1.27 12.89", "H -0.20 1.71 12.54", "H -0.73 -0.84 12.37", "H 0.90 -1.15 13.00", "H -1.83 6.16 8.57", "H -1.47 11.54 7.63"]}, "run_times": ["rev-vdW-DF2 relaxation of a molecule in VASP, with the learned potential PET-MAD-S choosing the steps, 4 runs (25 atoms): 534 to 1,368 s each on 32 vCPUs (AMD EPYC, Intel Xeon).", "single points of a molecule in VASP, in rev-vdW-DF2, optB88-vdW, BEEF-vdW (25 atoms): 725 s on 32 vCPUs (AMD EPYC).", "single points of a molecule in VASP, in r²SCAN+rVV10 (25 atoms): 370 s on 32 vCPUs (AMD EPYC).", "search over packings with the learned potential PET-MAD-S and D3, 54 runs (86 to 150 atoms): 669 to 2,904 s each on 32 vCPUs (AMD EPYC, Intel Xeon).", "rev-vdW-DF2 relaxation in VASP, with the learned potential PET-MAD-S choosing the steps, 14 runs (60 to 150 atoms): 485 to 2,843 s each on 32 vCPUs (AMD EPYC, Intel Xeon).", "single points in VASP, in rev-vdW-DF2, optB88-vdW, BEEF-vdW, 5 runs (60 to 150 atoms): 518 to 1,266 s each on 32 vCPUs (AMD EPYC, Intel Xeon).", "single points in VASP, in r²SCAN+rVV10, 6 runs (40 to 150 atoms): 467 to 1,891 s each on 32 vCPUs (AMD EPYC, Intel Xeon).", "single points in VASP, in rev-vdW-DF2, with spin, 3 runs (65 to 150 atoms): 531 to 1,362 s each on 32 vCPUs (AMD EPYC).", "search over packings with the learned potential PET-MAD-S and D3, 27 runs (53 to 65 atoms): 183 to 556 s each on 16 vCPUs (AMD EPYC, Intel Xeon).", "rev-vdW-DF2 relaxation in VASP, with the learned potential PET-MAD-S choosing the steps, 2 runs (40 atoms): 497 to 1,586 s each on 16 vCPUs (AMD EPYC, Intel Xeon).", "single points in VASP, in rev-vdW-DF2, optB88-vdW, BEEF-vdW (40 atoms): 741 s on 16 vCPUs (AMD EPYC)."]}